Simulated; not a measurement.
{"material": "amorphous Si₆₉Sr₁₉Sc₁₂ oxynitride with 18% N", "family": "silicate, aluminate and oxynitride glasses", "design": {"Al": 0, "Mg": 0, "Sr": 19, "La": 0, "Y": 0, "Sc": 12, "Ta": 0, "Ti": 0, "nitrogen": 18}, "nominal_atomic_percent": {"Si": 26.48, "Sr": 7.29, "Sc": 4.61, "O": 50.53, "N": 11.09}, "method": "One small cell of this glass, which a learned potential quenched from the melt. r²SCAN in the DFT code relaxed the atoms without spin, in a cell whose volume the potential had set, and HSE06 was run on the result. A gap lies between a cell's highest filled and lowest empty levels at Γ, so tail and defect states count. The formation energy is from the elements' crystals and O₂ and N₂ molecules, with no correction. The quench is many orders of magnitude faster than any real melt's, and the glass has no hydrogen or pores, so a deposited film may be denser or lighter. This composition may crystallise, unmix or lose nitrogen when it is really melted.", "check_against_measurements": "None of these values has been checked against measurements.", "atoms_in_the_cell": {"N": 8, "O": 40, "Sc": 4, "Si": 20, "Sr": 6}, "shows_crystalline_order": false, "formation_energy_ev_per_atom": -2.744, "r2scan_gap_ev": 2.972, "hse06_gap_ev": 3.954, "relaxation": {"converged": true, "steps": 10, "energy_change_ev": -0.147, "largest_force_left_ev_per_angstrom": 0.047}, "structure_from_the_learned_potential": {"cubic_cell_side_angstrom": 10.302, "positions_angstrom": {"N": [[4.523, 3.722, 8.464], [0.661, 4.252, 0.713], [3.88, 8.229, 3.397], [6.273, 1.619, 7.536], [5.753, 1.053, 5.119], [5.219, 0.155, 2.164], [5.998, 1.995, 0.114], [8.522, 8.89, 1.359]], "O": [[8.316, 2.253, 5.662], [1.175, 7.657, 3.225], [8.383, 3.076, 1.281], [10.02, 6.549, 5.181], [0.266, 3.809, 5.496], [1.659, 0.655, 8.926], [1.191, 9.483, 6.407], [4.732, 6.656, 8.087], [5.675, 9.169, 7.169], [6.002, 4.513, 1.443], [7.261, 7.13, 7.432], [0.09, 1.889, 7.193], [4.241, 0.051, 9.711], [7.237, 3.758, 8.807], [0.146, 7.328, 0.352], [9.117, 6.5, 2.57], [3.903, 5.532, 4.091], [5.399, 7.11, 5.49], [0.337, 1.816, 2.027], [6.344, 2.495, 2.851], [6.56, 8.247, 3.167], [6.132, 3.782, 5.59], [9.797, 5.157, 8.21], [7.983, 6.489, 0.072], [3.757, 0.719, 7.13], [7.64, 0.308, 3.36], [2.532, 8.595, 1.116], [9.069, 8.601, 4.041], [9.4, 10.09, 8.617], [2.997, 8.778, 8.229], [2.427, 2.501, 3.686], [5.257, 8.089, 0.854], [2.584, 5.014, 7.248], [3.314, 1.919, 1.023], [0.991, 7.204, 7.684], [9.945, 1.891, 9.891], [1.762, 10.197, 3.015], [0.208, 1.319, 4.595], [3.016, 5.835, 9.744], [2.88, 7.484, 5.812]], "Sc": [[0.647, 5.413, 6.595], [3.703, 7.77, 10.012], [7.926, 5.541, 8.668], [0.827, 5.713, 9.696]], "Si": [[4.61, 1.101, 0.756], [3.11, 0.109, 8.497], [1.269, 1.458, 3.357], [6.156, 0.981, 3.411], [7.97, 9.103, 2.913], [3.767, 5.177, 8.374], [5.191, 8.72, 2.352], [8.98, 7.269, 1.048], [3.935, 7.032, 4.661], [9.943, 2.361, 5.699], [5.742, 7.482, 7.037], [5.337, 0.439, 6.691], [0.064, 1.073, 8.549], [10.002, 2.921, 0.904], [2.356, 8.687, 2.743], [6.736, 3.1, 1.314], [6.742, 2.364, 5.98], [9.997, 7.249, 3.751], [1.985, 8.242, 6.95], [5.902, 2.847, 8.804]], "Sr": [[3.013, 4.076, 1.81], [6.495, 5.283, 3.689], [0.447, 9.882, 0.705], [9.269, 8.644, 6.61], [7.125, 9.835, 9.681], [3.597, 3.367, 5.649]]}}, "structure_relaxed_by_dft": {"cubic_cell_side_angstrom": 10.302, "positions_angstrom": {"N": [[4.558, 3.763, 8.472], [0.627, 4.248, 0.706], [3.879, 8.226, 3.424], [6.267, 1.636, 7.523], [5.791, 1.024, 5.116], [5.208, 0.127, 2.14], [5.981, 1.995, 0.117], [8.531, 8.872, 1.327]], "O": [[8.324, 2.29, 5.646], [1.181, 7.655, 3.244], [8.368, 3.058, 1.307], [9.993, 6.551, 5.165], [0.312, 3.808, 5.488], [1.669, 0.713, 8.904], [1.229, 9.491, 6.326], [4.721, 6.682, 8.094], [5.674, 9.171, 7.172], [6.007, 4.5, 1.458], [7.269, 7.123, 7.44], [0.071, 1.925, 7.203], [4.214, 0.052, 9.719], [7.276, 3.724, 8.823], [0.167, 7.329, 0.311], [9.155, 6.501, 2.54], [3.9, 5.525, 4.121], [5.408, 7.115, 5.504], [0.337, 1.81, 2.038], [6.306, 2.467, 2.847], [6.554, 8.245, 3.149], [6.104, 3.758, 5.576], [9.789, 5.174, 8.187], [7.997, 6.444, 0.078], [3.766, 0.709, 7.117], [7.64, 0.306, 3.303], [2.542, 8.575, 1.155], [9.065, 8.602, 4.019], [9.437, 10.086, 8.587], [2.937, 8.789, 8.246], [2.429, 2.484, 3.706], [5.226, 8.032, 0.873], [2.54, 5.024, 7.33], [3.295, 1.92, 1.033], [0.948, 7.235, 7.647], [9.908, 1.865, 9.91], [1.76, 10.197, 3.013], [0.196, 1.315, 4.601], [3.036, 5.861, 9.783], [2.871, 7.434, 5.839]], "Sc": [[0.636, 5.429, 6.59], [3.69, 7.79, 10.023], [7.923, 5.525, 8.674], [0.831, 5.672, 9.68]], "Si": [[4.586, 1.105, 0.755], [3.1, 0.116, 8.483], [1.265, 1.458, 3.369], [6.147, 0.954, 3.394], [7.975, 9.089, 2.882], [3.761, 5.191, 8.41], [5.177, 8.7, 2.352], [9.012, 7.245, 1.015], [3.945, 7.023, 4.692], [9.955, 2.377, 5.693], [5.753, 7.48, 7.053], [5.346, 0.437, 6.685], [0.065, 1.104, 8.551], [9.988, 2.91, 0.926], [2.351, 8.691, 2.777], [6.728, 3.09, 1.324], [6.743, 2.357, 5.964], [9.989, 7.245, 3.74], [1.962, 8.252, 6.93], [5.918, 2.865, 8.813]], "Sr": [[2.987, 4.089, 1.813], [6.534, 5.262, 3.675], [0.481, 9.876, 0.703], [9.313, 8.67, 6.568], [7.23, 9.97, 9.711], [3.563, 3.391, 5.681]]}}, "run_times": ["a learned potential's quench at 7 K/ps in LAMMPS, 4 melts to a run, 4 runs (399 to 401 atoms): 2,908 to 3,974 s each on 4 vCPUs (AMD EPYC).", "a learned potential's quench of 6 small cells in LAMMPS (81 atoms): 212 s on 4 vCPUs (AMD EPYC).", "r²SCAN relaxation, 6 runs (78 to 83 atoms): 62 to 84 s each on 16 vCPUs (Intel Xeon).", "r²SCAN single point, 6 runs (78 to 83 atoms): 12 to 14 s each on 16 vCPUs (Intel Xeon).", "HSE06 single point, 6 runs (78 to 83 atoms): 17 to 30 s each on 16 vCPUs (Intel Xeon)."]}